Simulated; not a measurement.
{"formula": "NaUO2(AsO4)", "space_group": "P-1", "property": "orbital make-up of the electronic states", "method": {"name": "r²SCAN, with Löwdin's projections of the states", "program": "our DFT code", "known_error": "In our tests on 61 crystals, our DFT code and VASP agreed within 0.05 eV on a centre and 1 point on a share nine times in ten, but another choice of orbitals often changes a share by 10 to 60% of itself, and typically moves a centre by 0.1 eV, or by 0.3 for an early metal's d and 0.7 for a metal's p."}, "notes": ["Our DFT code projects the states on free atoms' orbitals, made orthogonal by Löwdin's method, and our own script averages over energy, so counts and shares are approximate.", "A shell's centre is the mean energy of the middle 80% of its filled states, over all its element's atoms, and its marks are the means around their 10% and 90% points. Its count includes its share of the bonds, so a formally empty shell has one too.", "What a shell has below the lowest energy that is counted, as in the 2s bands of N, O and F, is left out, so its count can be short.", "Energies are from the valence-band top, and states are counted down to −12 eV, or −17 for As 4s. A shell may have gaps between its marks, so its centre is a mean and needn't be a level. Weight in a distant band can pull a mark far out, and the centre too.", "In reality the 5f states of U are much changed by spin–orbit coupling and by correlation, which are left out, so their figures are only a rough guide.", "The shares of the highest filled and the lowest empty state are means over any states that are degenerate with them. Those within 0.3 eV can differ, since a flatter band nearby can outweigh that state.", "The rest of the states lies in shells that aren't named, such as most elements' outer s, or in no orbital, as between the atoms. Most metals' empty p shells aren't projected on, so their neighbours' counts and shares take in part of that weight.", "The d shell of U is wide enough to take in part of the neighbours' states, so its weight in the filled states can be too high.", "The remaining notes are on the crystal's structure and ground state.", "Where empty 5f levels set the gap, that in r²SCAN can be far narrower than a hybrid functional's, and we haven't tested it against measurement.", "With spin–orbit coupling a gap in r²SCAN is usually too narrow, so it needn't be nearer the real one than the gap without."], "values": {"filled_shells": {"U 6d": {"electrons_per_atom": 1.7, "centre_eV": -3.2, "lower_mark_eV": -5.6, "upper_mark_eV": -1.9}, "U 5f": {"electrons_per_atom": 2.6, "centre_eV": -1.68, "lower_mark_eV": -3.7, "upper_mark_eV": -0.3}, "As 4s": {"electrons_per_atom": 0.6, "centre_eV": -8.21, "lower_mark_eV": -12.0, "upper_mark_eV": -7.7}, "As 4p": {"electrons_per_atom": 1.1, "centre_eV": -4.67, "lower_mark_eV": -5.3, "upper_mark_eV": -2.8}, "O 2p": {"electrons_per_atom": 4.7, "centre_eV": -2.27, "lower_mark_eV": -5.2, "upper_mark_eV": -0.7}}, "shares_within_0.3_eV_of_the_valence_band_top_percent": {"O 2p": 66, "U 5f": 25, "the rest": 9}, "shares_within_0.3_eV_of_the_conduction_band_bottom_percent": {"U 5f": 98, "O 2p": 1, "the rest": 1}, "shares_of_the_highest_filled_state_percent": {"O 2p": 68, "U 5f": 24, "the rest": 8}, "shares_of_the_lowest_empty_state_percent": {"U 5f": 100}}, "structure": {"cell": {"a": 5.377, "b": 5.748, "c": 9.693, "alpha": 92.5, "beta": 98.39, "gamma": 103.12}, "sites": [["Na", "2i", 0.0785, 0.4779, 0.7942], ["U", "1a", 0, 0, 0], ["U", "1h", 0.5, 0.5, 0.5], ["As", "2i", 0.4407, 0.026, 0.7366], ["O", "2i", 0.1873, 0.4368, 0.3929], ["O", "2i", 0.1806, 0.3094, 0.018], ["O", "2i", 0.2547, 0.8984, 0.8528], ["O", "2i", 0.2477, 0.885, 0.1835], ["O", "2i", 0.3407, 0.2638, 0.6745], ["O", "2i", 0.4035, 0.8104, 0.608]], "relaxed_in": "r²SCAN", "starting_structure": "a guess, made by putting other elements into another crystal's structure, and relaxing or resizing it with learned potentials"}, "ground_state": {"method": "r²SCAN", "program": "our DFT code", "energy_above_hull_meV_per_atom": 0, "magnetic_order": "none"}, "run_times": {"this_property": ["Our DFT code, r²SCAN single point with density of states (18 atoms, 75 k-points, 660-point k-mesh for the density of states): 48 s on 16 vCPUs (AMD EPYC)."]}}